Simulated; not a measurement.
{"formula": "AlTa3(PO4)6", "space_group": "R3", "property": "effective masses", "method": {"name": "r²SCAN without spin–orbit coupling or phonons, as the bare bands' conductivity masses, averaged over each edge's carriers at 300 K", "program": "The DFT code and BoltzTraP2 26.3.1"}, "notes": ["A carrier's mass is the harmonic mean over directions.", "The distance to the next band is the least at one k-point, among the states within 0.1 eV of the edge.", "A density-of-states mass gives the effective density of states at 300 K, and can lie under the conductivity mass where a band isn't parabolic.", "Spin–orbit coupling on its heavy atoms can change the masses markedly.", "Coordinates of k are in the reciprocal axes of the conventional cell.", "The remaining notes are on the crystal's structure and ground state.", "In a wide-gap oxide of Ti, V, Nb, Ta, Mo or W, the gap in r²SCAN is typically 0 to 15% below the measured edge of absorption, by our tests."], "caution": "Some of these results are doubtful; see the notes after them.", "structure": {"cell": {"a": 8.584, "c": 22.076}, "sites": [["Al", "3a", 0, 0, 0.0004], ["Ta", "3a", 0, 0, 0.2169], ["Ta", "3a", 0, 0, 0.4994], ["Ta", "3a", 0, 0, 0.7151], ["P", "9b", 0.0045, 0.7272, 0.1042], ["P", "9b", 0.0144, 0.296, 0.6083], ["O", "9b", 0.0183, 0.1975, 0.265], ["O", "9b", 0.0324, 0.2005, 0.5517], ["O", "9b", 0.0357, 0.8303, 0.7633], ["O", "9b", 0.0415, 0.844, 0.0501], ["O", "9b", 0.1641, 0.6927, 0.8294], ["O", "9b", 0.1668, 0.4674, 0.329], ["O", "9b", 0.1645, 0.6966, 0.1156], ["O", "9b", 0.1799, 0.4722, 0.6177]], "relaxed_in": "r²SCAN", "starting_structure": "a guess, made by putting other elements into another crystal's structure, and relaxing or resizing it with learned potentials"}, "values": {"electron_mass_mₑ": 6.3, "electron_masses_by_direction_mₑ": {"in the ab plane": 6.6, "along c": 5.8}, "electron_density_of_states_mass_mₑ": 6.1, "effective_density_of_conduction_states_at_300_K_per_cm3": 3.7e+20, "conduction_bottom_at": "zone-boundary point k = (0, 0, 1.5)", "distance_to_the_next_conduction_band_eV": 0.0, "hole_mass_mₑ": 8.6, "hole_masses_by_direction_mₑ": {"in the ab plane": 6.8, "along c": 18}, "hole_density_of_states_mass_mₑ": 6.3, "effective_density_of_valence_states_at_300_K_per_cm3": 4e+20, "valence_top_at": "Γ", "distance_to_the_next_valence_band_eV": 0.02}, "ground_state": {"method": "r²SCAN", "program": "dft", "energy_above_hull_meV_per_atom": 0, "magnetic_order": "none"}, "notes_on_the_results": {"on_the_method": {"known_error": "We have no test on bands as narrow as its electrons' and holes', whose masses depend strongly on the functional, and whose real carriers often hop as small polarons."}}, "run_times": {"this_property": ["r²SCAN single point with band energies, 5 runs (34 atoms, 25 k-points): from 15 s (bands at 23 k-points) to 2.1 min (bands at 320 k-points) on 16 vCPUs (AMD EPYC), summing to 5.9 min.", "BoltzTraP2, band interpolation and Boltzmann transport (34 atoms, 12 bands, 225 irreducible k-points): 5 s on 4 vCPUs (Intel Xeon).", "Together these used 94 vCPU-minutes."]}}